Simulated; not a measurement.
{"property": "binding of a point defect to a dislocation", "host": "W", "host_structure": "bcc", "dislocation": "1/2⟨111⟩ edge dislocation", "burgers_vector": "1/2⟨111⟩, 2.73 Å long", "line": "⟨112⟩", "glide_plane": "{110}", "defect": "Al in place of W", "series": ["Substitutes for W, and its vacancy, at the 1/2⟨111⟩ edge dislocation in W, by defect", "Al in place of W at the dislocations of W, by dislocation", "Substitutional Al at the 1/2⟨111⟩ edge dislocation in bcc elements, by host"], "definition": "The defect's energy in the perfect crystal less that at its best place found at the core, each over the same cell without it, so that a positive value means attraction. The defect is defined by the atoms added and removed, and may take any shape.", "cell": "A periodic cell of 609 atoms, 7.7 Å long along the line, has two straight dislocations of opposite sign. Each lies 24 Å from the nearest other, and the cell was strained to cancel its mean normal stresses across the line, which leaves shear stresses of up to 0.2 GPa. One dislocation takes the defect.", "method": "Plane-wave PAW DFT in our DFT code, at 0 K, with no vibrations or spin–orbit coupling. Every run has a cutoff of 330 eV (the middle of its fade, and below the program's default for many elements), with our DFT code's larger frozen core for W, and Gaussian smearing of 0.25 eV. PBEsol relaxed the structures, at its own lattice. The values in r²SCAN and RPBE are single points on those, scaled to each one's own volume. Each supercell's energy follows our DFT code's search for lower electronic states, magnetic ones included. The reference is a perfect supercell of 216 atoms with the same length along the line. Forces are under 0.02 eV/Å, with the atoms over 11 Å across the line from the defect held, on a 1×1×2 k-mesh that is shifted by a quarter step. Half-shifted meshes of 2×2×8 and 3×3×8 in the two cells, run from the same moments with no new search, change PBEsol's binding by +0.11 eV, which is added to each method's value. They also decide between places within 0.08 eV.", "search": "At the core the learned potential PET-MAD made 48 relaxations, from unlike sites and from random leaps. DFT relaxed 6 structures: the lowest of those and some sites picked for their strain or bonding. The perfect crystal was searched likewise, with 1 in DFT.", "known_errors": "This kind of calculation narrowly missed its check against measurements. r²SCAN gave 9 of 13 bindings within a factor of 1.5 (median error 18%), while H in Al, N in Fe, O in Ta and Ag in Al were 36 to 70% too weak. Differences between like cases had 13 of 16 signs right, but a median error of 53%, where 50% was allowed. That covers only the hosts Al, Fe, Ni, Cu, Ag, Ta and W. In a test with embedded-atom potentials, this cell bound a vacancy 6% more strongly in W and 2% more strongly in Fe than a cell over twice as wide. In 5 DFT repeats, a line at least half as long again changed the binding by 0.015 eV (3%) on average. In 11 random cases, a search twice as wide and from another seed changed none by over 0.03 eV (3%). On nine bindings in Al, Cu, Mo and W, eight of them in smaller cells, r²SCAN in VASP differed by 0.012 eV (2%) on average, and by at most 0.035 eV (9%). On 27 in Al, Nb and Ta it differed by 0.029 eV (4%) on average, and most for Fe, whose moments differed too: by 0.12 eV (14%) in Ta, and by 0.23 eV in Nb, where our DFT code found no binding. In 58 tests of r²SCAN, PBEsol and RPBE on small cells, these settings gave forces within 0.5% of those at 600 eV with the default cores.", "binding_energy_eV": {"PBEsol": 0.71, "r²SCAN": 0.83, "RPBE": 0.71}, "agreement": "All find attraction. They span 0.12 eV, or 16% of their mean size.", "by_place": {"about": "PBEsol's binding at each unlike place that it relaxed, on the relaxations' mesh, plus the finer meshes' change of the best place's binding. So the other rows can be 0.1 eV off.", "columns": ["x from the core's middle (Å)", "y", "the clean site's volume (% over the crystal's)", "nearest atoms", "binding (eV)"], "rows": [[-0.2, -0.7, -2.8, "12 W at 2.49–3.05 Å", 0.71], [0.7, -0.7, -3.0, "12 W at 2.49–3.06 Å", 0.69], [-1.0, -0.7, -2.9, "12 W at 2.49–3.08 Å", 0.66], [0.3, 1.8, 16.7, "11 W at 2.70–3.35 Å", 0.53], [-0.2, -2.9, -5.0, "14 W at 2.63–3.11 Å", 0.13], [-4.7, -14.0, -0.1, "14 W at 2.74–3.14 Å", -0.03, "between the dislocations"]]}, "structures_in_PBEsol": {"about": "Of the main states. Atoms are given in Å from the guest, with z along the line, and at the core y normal to {110}. The crystal's nearest neighbours are 2.73 Å apart. A Löwdin charge depends on its basis, and suits only a comparison of the two places.", "clean_core": {"atoms_unlike_the_crystal's_by_common_neighbour_analysis_in_7.73_ang_of_line": {"other": 12}}, "at_the_core": {"ang_from_the_core's_middle": 0.7, "side": "the extra half-plane's (compressed)", "clean_site's_Voronoi_volume_percent_over_the_crystal's": -2.8, "nearest_atoms": "12 W at 2.49–3.05 Å", "ang_off_its_site": 0.04, "host_atoms_that_moved_over_0.3_bonds": 0, "Lowdin_charge_e": -0.58, "moment_added_to_the_cell_muB": 0.0, "atoms": ["Al 0.00 0.00 0.00", "W 2.49 0.14 0.10", "W -2.49 0.16 -0.07", "W 0.87 -2.20 -1.27", "W -0.88 -2.20 1.29", "W -0.82 0.05 -2.61", "W 0.82 0.04 2.62", "W 0.58 2.37 1.30", "W -0.68 2.37 -1.28", "W 1.64 0.07 -2.46", "W -1.64 0.08 2.48", "W -1.73 -2.14 -1.28", "W 1.72 -2.16 1.31", "W 2.72 2.46 -1.24", "W -2.76 2.48 1.27"]}, "in_the_perfect_crystal": {"nearest_atoms": "14 W at 2.75–3.12 Å", "ang_off_its_site": 0.0, "host_atoms_that_moved_over_0.3_bonds": 0, "Lowdin_charge_e": -0.58, "moment_added_to_the_cell_muB": 0.0, "atoms": ["Al 0.00 0.00 0.00", "W -0.92 2.25 1.30", "W 0.92 -2.25 -1.30", "W 0.92 0.00 2.60", "W -0.92 0.00 -2.60", "W 2.76 0.00 0.00", "W -2.76 0.00 0.00", "W 0.92 2.25 -1.30", "W -0.92 -2.25 1.30", "W 1.80 2.21 1.27", "W -1.80 -2.21 -1.27", "W 1.80 0.00 -2.55", "W -1.80 0.00 2.55", "W -1.80 2.21 -1.28", "W 1.80 -2.21 1.28"]}}, "run_times": ["PBEsol relaxation of the host alone in the dipole's cell, with a search for lower electronic states, in our DFT code (609 atoms): 160 s on one H200.", "a search of a defect's sites and shapes, with the learned potential PET-MAD, 2 runs (216 to 609 atoms): 48 to 235 s each on 16 vCPUs (AMD EPYC, Intel Xeon).", "PBEsol relaxation of the defect in the dipole's cell, with a search for lower electronic states, in our DFT code, 3 runs (609 atoms): 134 to 137 s each on one H200.", "PBEsol relaxation of the defect in the dipole's cell, with a search for lower electronic states, in our DFT code, 3 runs (609 atoms): 117 to 124 s each on one H100.", "PBEsol single point of the host alone in the dipole's cell, on a finer mesh, in our DFT code (609 atoms): 91 s on one H200.", "PBEsol single point of the defect in the dipole's cell, on a finer mesh, in our DFT code, 2 runs (609 atoms): 84 to 95 s each on one H200.", "PBEsol single point of the defect in the dipole's cell, on a finer mesh, in our DFT code (609 atoms): 87 s on one H100.", "r²SCAN single point of the defect in the dipole's cell, with a search for lower electronic states, in our DFT code (609 atoms): 188 s on one H100.", "r²SCAN single point of the host alone in the dipole's cell, with a search for lower electronic states, in our DFT code (609 atoms): 192 s on one H200.", "RPBE single point of the defect in the dipole's cell, with a search for lower electronic states, in our DFT code (609 atoms): 117 s on one H200.", "RPBE single point of the host alone in the dipole's cell, with a search for lower electronic states, in our DFT code (609 atoms): 109 s on one H200.", "PBEsol relaxation of the host alone in the perfect supercell, with a search for lower electronic states, in our DFT code (216 atoms): 879 s on 8 vCPUs (AMD EPYC).", "PBEsol relaxation of the defect in the perfect supercell, with a search for lower electronic states, in our DFT code (216 atoms): 1,430 s on 8 vCPUs (AMD EPYC).", "PBEsol single point of the host alone in the perfect supercell, on a finer mesh, in our DFT code (216 atoms): 26 s on one H200.", "PBEsol single point of the defect in the perfect supercell, on a finer mesh, in our DFT code (216 atoms): 26 s on one H200.", "r²SCAN single point of the defect in the perfect supercell, with a search for lower electronic states, in our DFT code (216 atoms): 2,306 s on 8 vCPUs (Intel Xeon).", "r²SCAN single point of the host alone in the perfect supercell, with a search for lower electronic states, in our DFT code (216 atoms): 1,447 s on 8 vCPUs (AMD EPYC).", "RPBE single point of the defect in the perfect supercell, with a search for lower electronic states, in our DFT code (216 atoms): 1,658 s on 8 vCPUs (Intel Xeon).", "RPBE single point of the host alone in the perfect supercell, with a search for lower electronic states, in our DFT code (216 atoms): 934 s on 8 vCPUs (AMD EPYC)."]}